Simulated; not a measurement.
{"series": "added HX (1.6 per nm², or 2/9 for each (1×1) cell of the unreconstructed face), on hydroxylated anatase TiO₂(001), with 4.7 terminal OH per nm²", "what_changes": "the halogen X", "about": "These values are gathered from the members' own records, and the series may have further members that aren't given here. A pair of members is compared in the methods that have both. The methods disagree on it if two put it in opposite orders, each by more than any stated margin, and it's otherwise too close to tell if one is within that margin. Signs are counted likewise. A percentage is null where the mean size is within the margin. Agreement between methods doesn't show that they're right.", "quantities": [{"quantity": "the mean energy of HX(g) → HX(surface, split or whole), in eV", "methods_and_checks": ["r²SCAN+rVV10, on the lowest structures that a search on learned potentials and DFT's relaxations found. A mean or a change counts from the starting surface. RPBE, rev-vdW-DF2 and HSE06 are single points on the r²SCAN+rVV10 structures and lattice, and of those only rev-vdW-DF2 has dispersion. The cell keeps the untreated lattice, so a modified layer can be strained. Energies have no zero-point, thermal or spin–orbit terms, and none is a barrier. These values haven't been checked against measurements."], "members": [{"member": "F", "note": "Back bonds broken in the cell: 1. Added atoms that lie beneath a neighbour, other than H on N, O or a halogen: 0. Still whole: 0 of the 2 HF. A structure with no broken back bond, and no added atom beneath a neighbour, is within 0.01 eV for each added atom, which is too near to rank. Formed, and still on the surface: 1 H₂O (1 bonded to an atom of the surface).", "r²SCAN+rVV10": -1.3, "RPBE": -0.6, "rev-vdW-DF2": -1.07, "HSE06": -0.95}, {"member": "Cl", "note": "The added atoms lie on the surface, and break none of its back bonds. Still whole: 0 of the 2 HCl. Formed, and still on the surface: 2 H₂O (2 bonded to an atom of the surface).", "r²SCAN+rVV10": -1.11, "RPBE": -0.33, "rev-vdW-DF2": -0.92, "HSE06": -0.73}], "agreement": {"margin": 0.03, "all methods": {"on_each_member's_sign": {"agree": 2, "disagree": 0}, "on_each_pair's_order": {"agree": 1, "disagree": 0}}, "RPBE against r²SCAN+rVV10": {"on_each_member's_sign": {"agree": 2, "disagree": 0}, "on_each_pair's_order": {"agree": 1, "disagree": 0}, "mean_difference": 0.74, "mean_absolute_difference_as_percent_of_the_mean_size": 61.4, "mean_absolute_difference_in_changes_between_members_as_percent_of_their_mean_size": 42.1}, "rev-vdW-DF2 against r²SCAN+rVV10": {"on_each_member's_sign": {"agree": 2, "disagree": 0}, "on_each_pair's_order": {"agree": 1, "disagree": 0}, "mean_difference": 0.21, "mean_absolute_difference_as_percent_of_the_mean_size": 17.4, "mean_absolute_difference_in_changes_between_members_as_percent_of_their_mean_size": 21.1}, "HSE06 against r²SCAN+rVV10": {"on_each_member's_sign": {"agree": 2, "disagree": 0}, "on_each_pair's_order": {"agree": 1, "disagree": 0}, "mean_difference": 0.365, "mean_absolute_difference_as_percent_of_the_mean_size": 30.3, "mean_absolute_difference_in_changes_between_members_as_percent_of_their_mean_size": 15.8}}}, {"quantity": "the rise of the vacuum level over the slab's inside, in eV", "methods_and_checks": [{"for": ["F"], "about": "r²SCAN+rVV10, on the lowest structures that a search on learned potentials and DFT's relaxations found. A mean or a change counts from the starting surface. RPBE, rev-vdW-DF2 and HSE06 are single points on the r²SCAN+rVV10 structures and lattice, and of those only rev-vdW-DF2 has dispersion. The cell keeps the untreated lattice, so a modified layer can be strained. Energies have no zero-point, thermal or spin–orbit terms, and none is a barrier. These values haven't been checked against measurements. A rebuilt layer's shift of levels depends on the structure that its search ended in, which all the methods share. In 76 such layers a second search moved it by a mean 22% (0.24 eV) in r²SCAN+rVV10, and by up to 2 eV, with a change of sign. It moved 78 plain overlayers' shifts by a mean 4%, and seven of those by 0.05 to 0.5 eV."}, {"for": ["Cl"], "about": "r²SCAN+rVV10, on the lowest structures that a search on learned potentials and DFT's relaxations found. A mean or a change counts from the starting surface. RPBE, rev-vdW-DF2 and HSE06 are single points on the r²SCAN+rVV10 structures and lattice, and of those only rev-vdW-DF2 has dispersion. The cell keeps the untreated lattice, so a modified layer can be strained. Energies have no zero-point, thermal or spin–orbit terms, and none is a barrier. These values haven't been checked against measurements."}], "members": [{"member": "F", "r²SCAN+rVV10": -0.35, "RPBE": -0.32, "rev-vdW-DF2": -0.33, "HSE06": -0.36}, {"member": "Cl", "r²SCAN+rVV10": -0.15, "RPBE": -0.1, "rev-vdW-DF2": -0.14, "HSE06": -0.18}], "agreement": {"margin": 0.03, "all methods": {"on_each_member's_sign": {"agree": 2, "disagree": 0}, "on_each_pair's_order": {"agree": 1, "disagree": 0}}, "RPBE against r²SCAN+rVV10": {"on_each_member's_sign": {"agree": 2, "disagree": 0}, "on_each_pair's_order": {"agree": 1, "disagree": 0}, "mean_difference": 0.04, "mean_absolute_difference_as_percent_of_the_mean_size": 16.0, "mean_absolute_difference_in_changes_between_members_as_percent_of_their_mean_size": 10.0}, "rev-vdW-DF2 against r²SCAN+rVV10": {"on_each_member's_sign": {"agree": 2, "disagree": 0}, "on_each_pair's_order": {"agree": 1, "disagree": 0}, "mean_difference": 0.015, "mean_absolute_difference_as_percent_of_the_mean_size": 6.0, "mean_absolute_difference_in_changes_between_members_as_percent_of_their_mean_size": 5.0}, "HSE06 against r²SCAN+rVV10": {"on_each_member's_sign": {"agree": 2, "disagree": 0}, "on_each_pair's_order": {"agree": 1, "disagree": 0}, "mean_difference": -0.02, "mean_absolute_difference_as_percent_of_the_mean_size": 8.0, "mean_absolute_difference_in_changes_between_members_as_percent_of_their_mean_size": 10.0}}}, {"quantity": "the energy to take off H₂O(g), in eV", "methods_and_checks": ["r²SCAN+rVV10. Each value is one local removal from the lowest structure that a search found, with ligands from within 5 Å. What stays behind was only relaxed, so a value is an upper bound, and can jump by several eV between members with the atom that was within reach and how well its hole heals. All the methods share those structures, so their agreement doesn't make such a jump a trend in etching. None has been checked against a measurement. RPBE, rev-vdW-DF2 and HSE06 are single points on the r²SCAN+rVV10 structures and lattice, and of those only rev-vdW-DF2 has dispersion. The cell keeps the untreated lattice, so a modified layer can be strained. Energies have no zero-point, thermal or spin–orbit terms, and none is a barrier."], "members": [{"member": "F", "note": "Bonds cut: 1 Ti–O. It had 2 of its 2 ligands already.", "r²SCAN+rVV10": 1.11, "RPBE": 0.4, "rev-vdW-DF2": 0.94, "HSE06": 0.85}, {"member": "Cl", "note": "Bonds cut: 2 Ti–O and 1 O–H. It had 1 of its 2 ligands, and took 1 from other atoms.", "r²SCAN+rVV10": 0.95, "RPBE": 0.29, "rev-vdW-DF2": 0.78, "HSE06": 0.64}], "agreement": {"margin": 0.03, "all methods": {"on_each_member's_sign": {"agree": 2, "disagree": 0}, "on_each_pair's_order": {"agree": 1, "disagree": 0}}, "RPBE against r²SCAN+rVV10": {"on_each_member's_sign": {"agree": 2, "disagree": 0}, "on_each_pair's_order": {"agree": 1, "disagree": 0}, "mean_difference": -0.685, "mean_absolute_difference_as_percent_of_the_mean_size": 66.5, "mean_absolute_difference_in_changes_between_members_as_percent_of_their_mean_size": 31.3}, "rev-vdW-DF2 against r²SCAN+rVV10": {"on_each_member's_sign": {"agree": 2, "disagree": 0}, "on_each_pair's_order": {"agree": 1, "disagree": 0}, "mean_difference": -0.17, "mean_absolute_difference_as_percent_of_the_mean_size": 16.5, "mean_absolute_difference_in_changes_between_members_as_percent_of_their_mean_size": 0.0}, "HSE06 against r²SCAN+rVV10": {"on_each_member's_sign": {"agree": 2, "disagree": 0}, "on_each_pair's_order": {"agree": 1, "disagree": 0}, "mean_difference": -0.285, "mean_absolute_difference_as_percent_of_the_mean_size": 27.7, "mean_absolute_difference_in_changes_between_members_as_percent_of_their_mean_size": 31.2}}}]}